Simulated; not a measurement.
{"series": "Defects on a site of Zn in crystalline InGaZnO4 with Ga and Zn ordered, at the charge +1", "what_changes": "the guest", "about": "These values are gathered from the members' own records, and the series may have further members that aren't given here. A pair of members is compared in the methods that have both. The methods disagree on it if two put it in opposite orders, each by more than any stated margin, and it's otherwise too close to tell if one is within that margin. Signs are counted likewise. A percentage is null where the mean size is within the margin. Agreement between methods doesn't show that they're right.", "quantities": [{"quantity": "the relaxation volume with the Fermi level tied to the conduction band's edge, in Å³", "methods_and_checks": ["Plane-wave PAW DFT, from supercells' stresses, with each method on its own lattice. Against measurements, and as a share of their mean size, HSE06 missed the volumes of 12 dopants in Si, Ge, GaAs and diamond by 20% on average, the pressure shifts of 16 levels in Si, Ge, GaAs and InP by 19%, and the traceless dipoles of 6 defects in Si and diamond by 26%, with every clear sign right. Most of those levels' shifts are largely the band's own. No other host was checked, and so no oxide or nitride."], "members": [{"member": "Al on a site of Zn", "HSE06": 0.8, "DD-r²SCAN": 0.9, "r²SCAN": 0.7}, {"member": "Ga on a site of Zn", "HSE06": 4.0, "DD-r²SCAN": 3.9, "r²SCAN": 3.8}, {"member": "In on a site of Zn", "HSE06": 12.5, "DD-r²SCAN": 12.2, "r²SCAN": 12.3}, {"member": "Li on a site of Zn"}]}]}